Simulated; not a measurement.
{"property": "wetting of a surface by a metal: the energies of its first pseudomorphic layers", "metal": "Cu", "substrate": "bare ZrN(100)", "series": ["Whole layers on bare ZrN(100), by the metal", "Whole layers of Cu, by the substrate"], "slab": "The slab was cut from the bulk crystal, with 8 atomic layers. The lowest 2 are held at the bulk's places. Its cell has 16 atoms. ", "method": "Plane-wave PAW DFT, with a dipole correction, a 15×15 k-mesh and 0.15 eV of Gaussian smearing, from which the energies are extrapolated to none. r²SCAN+rVV10 (cutoff 510 eV) chose the structures. PBEsol (510 eV), rev-vdW-DF2 (510 eV) and RPBE (510 eV) relaxed those again wherever they give a value, with no wider search. All are on r²SCAN+rVV10's lattice. In the DFT code each final energy had a search for lower electronic states with collinear spins, which doesn't try every magnetic order. There is no spin–orbit, zero-point or thermal term, and no vibrations were calculated. The free atom is in each method's lowest state, which needn't be the real atom's.", "search": "Each layer has one atom in the face's smallest cell. It was relaxed from several symmetric places on each of the lowest stacks so far. Each method then relaxed the best again from a shifted start with no symmetry, while the other places may be saddles. The face's smallest cell allows nothing with a longer period, such as a slightly denser or looser layer, a dislocation, a ripple, or an alloy or antiferromagnetic order within a layer, any of which could lie lower. The clean face is unreconstructed too, which favours wetting where the real one reconstructs.", "definitions": "A layer's energy is the best stack's with it less the best without it, for each atom, over the unstrained bulk metal. If the first is negative, a whole layer is lower than large islands on this bare surface, so the metal wets it in equilibrium. If it's positive, this pseudomorphic layer alone doesn't wet.", "known_errors": "This method missed our own mark against measurements. In r²SCAN+rVV10 the first layer's sign gave the observed growth in 29 of 35 pairs, and wrongly said 'wets' in 1 and 'does not wet' in 5, while guessing that metals alone are wetted gets 29. Most of the latter misses are cobalt's. Real growth needn't be in equilibrium, and no nitride or carbide was among those pairs. On twelve of their own faces, metals' layers, which should be zero, were within 0.04 eV of it (about 1% of their cohesive energies). The smallest cell can hold a layer that isn't stable. ", "layers'_energies_over_the_bulk_metal_eV": {"layer 1": {"r²SCAN+rVV10": 1.15, "PBEsol": 1.14, "rev-vdW-DF2": 0.99, "RPBE": 0.98}, "layer 2": {"r²SCAN+rVV10": -0.47, "PBEsol": -0.42, "rev-vdW-DF2": -0.43, "RPBE": -0.4}, "layer 3": {"r²SCAN+rVV10": 0.36, "PBEsol": 0.33, "rev-vdW-DF2": 0.25, "RPBE": 0.19}}, "agreement_on_the_sign": {"layer 1": "all 4 methods agree", "layer 2": "all 4 methods agree", "layer 3": "all 4 methods agree"}, "first_layer's_change_of_the_surface_energy_J_per_m2": {"r²SCAN+rVV10": 1.77, "PBEsol": 1.75, "rev-vdW-DF2": 1.52, "RPBE": 1.5}, "first_layer's_binding_against_free_atoms_eV": {"r²SCAN+rVV10": 2.98, "PBEsol": 2.93, "rev-vdW-DF2": 2.61, "RPBE": 2.06}, "free_atom's_unpaired_electrons": {"r²SCAN+rVV10": 1.0, "PBEsol": 1.0, "rev-vdW-DF2": 1.0, "RPBE": 1.0}, "bulk_metal_cohesive_energy_eV": {"r²SCAN+rVV10": 4.14, "PBEsol": 4.08, "rev-vdW-DF2": 3.6, "RPBE": 3.04}, "in_r²SCAN+rVV10": {"surface_cell_ang": [[2.693, -1.795], [1.795, 2.693]], "bulk_metal": "fcc, with a = 3.561 Å", "principal_strains_of_the_layers_percent": {"against its own fcc (100)": [28.5, 28.5], "against bcc (100) at the same volume per atom": [14.5, 14.5]}, "clean_slab": {"work_function_eV": 2.23}, "with 1 layer": {"neighbours_beneath_from_the_first_layer_up": ["1 N at 1.99 Å, and straight above N at a depth of 1.99 Å"], "top_layer's_other_places_over_this_one_eV": {"2 Zr at 2.81 Å and 2 N at 2.96 Å": 0.4, "1 Zr at 2.63 Å, and straight above Zr at a depth of 2.63 Å": 0.56}, "bader_charges_from_the_first_layer_up_e": [-0.12], "Hirshfeld_moments_from_the_first_layer_up_muB": [0.0], "top_layer's_d_band_centre_within_-10_to_8_eV_of_the_Fermi_level_eV": -2.39, "work_function_eV": 5.06, "atoms_ang": ["Zr 0.000 0.000 2.000", "N 2.244 0.449 2.000", "N 0.000 0.000 4.289", "Zr 2.244 0.449 4.289", "Zr 0.000 0.000 6.580", "N 2.244 0.449 6.588", "N 0.000 0.000 8.848", "Zr 2.244 0.449 8.883", "Zr 0.000 0.000 11.140", "N 2.244 0.449 11.176", "N 0.000 0.000 13.424", "Zr 2.244 0.449 13.446", "Zr 0.000 0.000 15.725", "N 2.244 0.449 15.793", "Zr 2.244 0.449 18.059", "N 0.000 0.000 17.946", "Cu 0.000 0.000 19.936"]}, "with 2 layers": {"neighbours_beneath_from_the_first_layer_up": ["1 N at 2.05 Å, and straight above N at a depth of 2.05 Å", "4 Cu at 2.45 Å and 1 Zr at 2.74 Å, and straight above Zr at a depth of 2.74 Å"], "bader_charges_from_the_first_layer_up_e": [-0.09, -0.14], "Hirshfeld_moments_from_the_first_layer_up_muB": [0.0, 0.0], "top_layer's_d_band_centre_within_-10_to_8_eV_of_the_Fermi_level_eV": -2.33, "work_function_eV": 4.11, "atoms_ang": ["Zr 0.000 0.000 2.000", "N 2.244 0.449 2.000", "N 0.000 0.000 4.289", "Zr 2.244 0.449 4.289", "Zr 0.000 0.000 6.586", "N 2.244 0.449 6.584", "N 0.000 0.000 8.868", "Zr 2.244 0.449 8.873", "Zr 0.000 0.000 11.163", "N 2.244 0.449 11.158", "N 0.000 0.000 13.446", "Zr 2.244 0.449 13.438", "Zr 0.000 0.000 15.727", "N 2.244 0.449 15.805", "Zr 2.244 0.449 18.109", "N 0.000 0.000 17.926", "Cu 0.000 0.000 19.972", "Cu 2.244 0.449 20.845"]}, "with 3 layers": {"neighbours_beneath_from_the_first_layer_up": ["1 N at 1.98 Å, and straight above N at a depth of 1.98 Å", "4 Cu at 2.57 Å and 1 Zr at 2.98 Å, and straight above Zr at a depth of 2.98 Å", "1 Cu at 2.30 Å and 4 Cu at 2.56 Å, and straight above Cu at a depth of 2.30 Å"], "bader_charges_from_the_first_layer_up_e": [-0.05, -0.1, -0.04], "Hirshfeld_moments_from_the_first_layer_up_muB": [0.0, 0.0, 0.0], "top_layer's_d_band_centre_within_-10_to_8_eV_of_the_Fermi_level_eV": -2.08, "work_function_eV": 4.5, "atoms_ang": ["Zr 0.000 0.000 2.000", "N 2.244 0.449 2.000", "N 0.000 0.000 4.289", "Zr 2.244 0.449 4.289", "Zr 0.000 0.000 6.590", "N 2.244 0.449 6.582", "N 0.000 0.000 8.870", "Zr 2.244 0.449 8.872", "Zr 0.000 0.000 11.162", "N 2.244 0.449 11.161", "N 0.000 0.000 13.441", "Zr 2.244 0.449 13.446", "Zr 0.000 0.000 15.717", "N 2.244 0.449 15.809", "Zr 2.244 0.449 18.103", "N 0.000 0.000 17.942", "Cu 0.000 0.000 19.923", "Cu 2.244 0.449 21.088", "Cu 4.488 0.898 22.228"]}}, "run_times": ["r²SCAN+rVV10 relaxation of a clean slab (16 atoms): 335 s on 16 vCPUs (Intel Xeon).", "r²SCAN+rVV10 relaxation of whole layers, with the search for lower states, in the DFT code, 5 runs (17 to 18 atoms): 240 to 1,140 s each on 8 vCPUs (AMD EPYC, Intel Xeon).", "r²SCAN+rVV10 relaxation of whole layers from a shifted start, with no symmetry, in the DFT code, 4 runs (17 to 18 atoms): 122 to 259 s each on 8 vCPUs (AMD EPYC).", "PBEsol relaxation of a clean slab (16 atoms): 60 s on 16 vCPUs (Intel Xeon).", "PBEsol relaxation of whole layers, with the search for lower states, in the DFT code, 3 runs (17 to 19 atoms): 89 to 389 s each on 16 vCPUs (Intel Xeon).", "PBEsol relaxation of whole layers from a shifted start, with no symmetry, in the DFT code, 3 runs (17 to 19 atoms): 52 to 86 s each on 16 vCPUs (AMD EPYC, Intel Xeon).", "rev-vdW-DF2 relaxation of a clean slab (16 atoms): 21 s on 16 vCPUs (AMD EPYC).", "rev-vdW-DF2 relaxation of whole layers, with the search for lower states, in the DFT code, 3 runs (17 to 19 atoms): 68 to 154 s each on 16 vCPUs (AMD EPYC).", "rev-vdW-DF2 relaxation of whole layers from a shifted start, with no symmetry, in the DFT code, 3 runs (17 to 19 atoms): 55 to 89 s each on 16 vCPUs (AMD EPYC).", "RPBE relaxation of a clean slab (16 atoms): 52 s on 16 vCPUs (Intel Xeon).", "RPBE relaxation of whole layers, with the search for lower states, in the DFT code, 3 runs (17 to 19 atoms): 66 to 364 s each on 16 vCPUs (AMD EPYC, Intel Xeon).", "RPBE relaxation of whole layers from a shifted start, with no symmetry, in the DFT code, 3 runs (17 to 19 atoms): 82 to 88 s each on 16 vCPUs (AMD EPYC, Intel Xeon).", "r²SCAN+rVV10 relaxation of whole layers, with the search for lower states, in the DFT code, 5 runs (18 to 19 atoms): 312 to 1,600 s each on 16 vCPUs (AMD EPYC, Intel Xeon).", "r²SCAN+rVV10 relaxation of whole layers from a shifted start, with no symmetry, in the DFT code, 3 runs (19 atoms): 82 to 146 s each on 16 vCPUs (AMD EPYC, Intel Xeon).", "r²SCAN+rVV10 single point of a clean slab, with the search for lower states, in the DFT code (16 atoms): 161 s on 16 vCPUs (AMD EPYC).", "r²SCAN+rVV10 states of a free atom in the DFT code (1 atoms): 30 s on 8 vCPUs (AMD EPYC).", "r²SCAN+rVV10 relaxation of a bulk metal in the DFT code (1 atoms): 10 s on 8 vCPUs (AMD EPYC).", "PBEsol single point of a clean slab, with the search for lower states, in the DFT code (16 atoms): 219 s on 16 vCPUs (Intel Xeon).", "PBEsol states of a free atom in the DFT code (1 atoms): 11 s on 8 vCPUs (AMD EPYC).", "PBEsol relaxation of a bulk metal in the DFT code (1 atoms): 8 s on 8 vCPUs (AMD EPYC).", "rev-vdW-DF2 single point of a clean slab, with the search for lower states, in the DFT code (16 atoms): 340 s on 16 vCPUs (Intel Xeon).", "rev-vdW-DF2 states of a free atom in the DFT code (1 atoms): 20 s on 8 vCPUs (AMD EPYC).", "rev-vdW-DF2 relaxation of a bulk metal in the DFT code (1 atoms): 8 s on 8 vCPUs (AMD EPYC).", "RPBE single point of a clean slab, with the search for lower states, in the DFT code (16 atoms): 247 s on 16 vCPUs (Intel Xeon).", "RPBE states of a free atom in the DFT code (1 atoms): 12 s on 8 vCPUs (AMD EPYC).", "RPBE relaxation of a bulk metal in the DFT code (1 atoms): 8 s on 8 vCPUs (AMD EPYC)."]}